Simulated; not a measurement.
{"material": "Fm-3m LiI(111) on Cmc2₁ Ag₅SbS₄(110)", "family": "junctions of semiconductors and insulators", "design": {"substrate": "Ag5SbS4", "film": "LiI", "fit": 1}, "method": "One abrupt interface between two stoichiometric slabs in vacuum, at 0 K, with the film strained to the substrate. Indices are on the axes of each space group's standard setting. Each crystal was relaxed beforehand in r²SCAN+rVV10 in VASP. The learned potential PET-MAD ranked its faces and endings, and with D3 chose the arrangement, and but for magnetic metals and some other magnets set the film's thinning and inner displacements and each slab's far face, which DFT holds as they are. r²SCAN+rVV10 in our DFT code (PAW, 480 eV, dipole correction) relaxed up to 6 Å on each side of the interface, and the same atoms of each slab alone, for up to three pairs of endings. The values are those of the pair with the highest work of separation less the cost of its two cuts, which is the potential's less what the bare slabs gain in DFT. Band edges are those of the unstrained bulk crystals in HSE06, plus any spin–orbit shift from r²SCAN in VASP, lined up by the atoms' potentials in each slab's middle, and followed to the interface along any field there.", "check_against_measurements": {"summary": "The valence offsets were compared with published measurements on 103 pairs, whatever face was measured, and the conduction offsets on 40, many of them derived from measured gaps. They were 0.91 and 0.93 eV off (root mean square). Half of the valence offsets were within 0.38 eV, but 19 missed by over 1 eV, and the worst by 3.9 eV. Sorted afterwards, those with a face that is said to be made neutral by a partly filled plane, or with a warning of a field, did no better than predicting no change, and those with a gap of over 6 eV were about 1.2 eV off. The work and the dipole are unchecked. About a fifth of the library was added after this comparison: most of its magnets, ordered alloys and semimetals, every crystal of over 24 atoms, and those with Pr, Nd or a noble gas.", "properties": {"valence offset": {"bar": "missed, with a mean error in a change of 0.92 eV, against a bar of 0.35 and 1.76 for predicting no change", "least_change_taken_as_resolved": "0.95 eV"}, "conduction offset": {"bar": "missed, with a mean error in a change of 0.70 eV, against a bar of 0.35 and 1.42 for predicting no change", "least_change_taken_as_resolved": "0.95 eV"}}}, "known_limit": "Our DFT code often warns that a k-mesh, which is shifted off Γ, lacks the crystal's symmetry. For 107 bulk crystals with that warning, the HSE06 gaps were within 0.1 eV of VASP's. Its effect on the slabs is untested.", "warnings": ["Nothing tests how far the two crystals would react in time, or whether this interface could be grown. Other faces, endings or oxygen contents can give very different values."], "caution": "Some of these results are doubtful; see the notes after them.", "substrate": {"formula": "Ag5SbS4", "space_group": "Cmc2_1", "lattice_lengths_A": [7.787, 12.319, 8.581], "face": "(110)", "cells_in_the_ending": 1, "outer_planes_before_relaxing": "Ag, S at 0.6 Å, S at 1.1 Å, Ag at 1.8 Å (the cut goes through a plane of Ag₂, and leaves it partly filled, with Ag)", "on_the_relaxed_bare_face": "each element's outermost atom lies at a depth of 0.0 Å for S, 0.2 Å for Ag and 2.4 Å for Sb", "hse06_gap_eV": 1.48, "r2scan_rvv10_gap_without_spin_orbit_coupling_eV": 1.01, "spin_orbit_coupling_included": true, "bare_ionisation_energy_eV": 6.17, "bare_electron_affinity_eV": 4.69}, "film": {"formula": "LiI", "space_group": "Fm-3m", "lattice_lengths_A": [5.97, 5.97, 5.97], "face": "(111)", "cells_in_the_ending": 2, "outer_planes_before_relaxing": "I, Li₂ at 1.7 Å", "on_the_relaxed_bare_face": "each element's outermost atom lies at a depth of 0.0 Å for I and 1.3 Å for Li", "note": "The lattice lengths are the unstrained crystal's, and the bare levels the strained film's.", "hse06_gap_eV": 4.96, "r2scan_rvv10_gap_without_spin_orbit_coupling_eV": 4.96, "spin_orbit_coupling_included": true, "bare_ionisation_energy_eV": 7.08, "bare_electron_affinity_eV": 2.12}, "fit": "4 cells of LiI(111) on 1 of Ag₅SbS₄(110), with [11-2] along [1-10], in 62.5 Å² and 128 atoms; the film is strained by +1.6% and −0.4% in the plane and −0.3% along its normal", "values": {"valence_offset_eV": -0.79, "conduction_offset_eV": 2.69, "work_of_separation_J_per_m2": 0.75, "shortest_distance_across_A": 2.5, "interface_dipole_eV": 0.13, "alignment": "straddling (type I), with the lower conduction edge in Ag₅SbS₄ and the higher valence edge in Ag₅SbS₄"}, "standard_errors": {}, "definitions": {"valence_offset_eV": "The film's valence edge less the substrate's.", "conduction_offset_eV": "The film's conduction edge less the substrate's.", "work_of_separation_J_per_m2": "The energy to part the interface into two relaxed slabs, with the film still strained.", "shortest_distance_across_A": "The shortest distance between an atom of the substrate and one of the film.", "interface_dipole_eV": "How far joining raises the film's levels against the substrate's, from where a common vacuum level puts them."}, "search": ["the learned potential PET-MAD, with D3's dispersion, relaxed 32 placings of 2 pairs of endings, and has a work of separation of 0.76 J/m² for this one", "Ag₅SbS₄ ends, before relaxing and in one cell of its face, in Ag, S at 0.6 Å, S at 1.1 Å, Ag at 1.8 Å (the cut goes through a plane of Ag₂, and leaves it partly filled, with Ag)", "LiI(111) is made neutral by a partly filled outer plane, and ends, before relaxing and in 2 cells of its face, in I, Li₂ at 1.7 Å"], "other_endings": ["in the same DFT with LiI ending in Li, I₂ at 1.7 Å, which ranks 0.35 J/m² behind: valence offset +0.43 eV, conduction offset +3.91 eV, dipole −0.16 eV and work of separation 0.38 J/m², with a bare ionisation energy of 5.58 eV for LiI and Li–S nearest across (its joined cell's furthest atom, of Ag, moved 0.75 Å)"], "bonding": "shortest distance across 2.50 Å (Li–S, the film's atom first); contacts within 1.17 times their covalent radii and 0.7 Å of both atoms' shortest: Li–S 6.4 per nm² at 2.50–2.69 Å, Li–Ag 3.2 per nm² at 2.86–3.17 Å, I–Ag 4.8 per nm² at 2.92–3.03 Å", "structure": {"cell_A": [[7.287, 0.0, 0.0], [0.0, 8.581, 0.0], [0.0, 0.0, 60.48]], "symbols": "Ag S S Ag Ag Ag Sb Ag S S S S Ag Sb Ag Ag Ag Ag S S S S Ag Ag Ag Ag Sb Ag S S S S Ag Sb Ag Ag Ag Ag S S S S Ag Ag Ag Ag Sb Ag S S S S Ag Sb Ag Ag Ag Ag S S S S Ag Ag Ag Ag Sb Ag S S S S Ag Sb Ag Ag Ag S S Ag I Li Li I I Li Li I I Li Li I I Li Li I I Li Li I I Li Li I I Li Li I I Li Li I I Li Li I I Li Li I I Li Li I I Li Li I", "substrate_atoms": 80, "positions_from_the_learned_potential_A": [[4.09, 6.18, 6.79], [1.92, 7.11, 6.56], [6.18, 5.13, 7.09], [2.86, 8.45, 8.24], [6.97, 7.24, 8.22], [1.98, 5.63, 8.62], [5.66, 3.69, 8.96], [2.18, 3.04, 10.16], [7.09, 0.34, 10.07], [4.01, 5.09, 10.18], [3.41, 0.97, 10.28], [0.25, 4.56, 10.32], [5.3, 7.21, 10.61], [1.73, 8.02, 11.33], [5.45, 1.29, 11.93], [0.45, 2.98, 12.36], [3.69, 4.24, 12.58], [6.63, 5.69, 12.68], [1.46, 0.87, 13.31], [4.86, 7.35, 13.32], [5.53, 3.06, 13.74], [1.64, 5.16, 13.76], [3.76, 1.4, 14.38], [6.7, 8.53, 14.48], [2.59, 7.24, 14.81], [5.05, 5.69, 15.19], [1.33, 3.68, 15.69], [5.16, 2.94, 16.44], [2.95, 0.31, 16.72], [7.0, 5.16, 16.81], [6.52, 0.87, 16.84], [3.27, 4.6, 16.92], [1.07, 7.24, 17.21], [4.9, 7.97, 17.95], [1.18, 1.4, 18.45], [3.64, 2.94, 18.84], [6.81, 4.24, 19.16], [2.47, 5.69, 19.27], [4.59, 0.87, 19.89], [0.7, 7.35, 19.9], [1.37, 3.06, 20.32], [4.77, 5.16, 20.34], [6.88, 1.4, 20.96], [2.54, 8.53, 21.07], [5.71, 7.24, 21.39], [0.89, 5.69, 21.78], [4.46, 3.68, 22.28], [1.0, 2.94, 23.02], [6.08, 0.31, 23.3], [2.84, 5.16, 23.39], [2.35, 0.87, 23.42], [6.4, 4.6, 23.5], [4.2, 7.24, 23.79], [0.74, 7.97, 24.53], [4.31, 1.4, 25.03], [6.77, 2.94, 25.42], [2.65, 4.24, 25.74], [5.6, 5.69, 25.85], [0.43, 0.87, 26.47], [3.83, 7.35, 26.49], [4.49, 3.06, 26.9], [0.61, 5.16, 26.92], [2.72, 1.4, 27.54], [5.62, 8.58, 27.68], [1.52, 7.28, 27.92], [3.85, 5.62, 28.33], [0.3, 3.71, 28.87], [4.05, 2.93, 29.64], [1.93, 0.3, 29.9], [5.96, 5.26, 29.89], [5.45, 0.9, 30.06], [2.22, 4.59, 30.12], [0.17, 7.17, 30.43], [3.85, 7.95, 31.16], [0.25, 1.52, 31.45], [2.6, 2.99, 32.13], [6.21, 4.27, 32.09], [3.41, 0.71, 33.19], [0.32, 2.95, 33.6], [5.56, 1.7, 33.49], [4.28, 5.35, 53.92], [5.94, 1.04, 51.8], [3.27, 3.21, 52.62], [1.23, 1.03, 50.65], [4.89, 3.19, 50.31], [3.57, 1.05, 48.74], [0.14, 3.2, 48.88], [6.09, 1.04, 47.07], [2.45, 3.18, 47.07], [1.23, 1.04, 45.36], [4.88, 3.18, 45.36], [3.66, 1.04, 43.64], [0.02, 3.18, 43.64], [6.09, 1.04, 41.92], [2.45, 3.18, 41.92], [1.23, 1.04, 40.2], [4.88, 3.18, 40.2], [3.62, 0.98, 38.49], [0.0, 3.21, 38.57], [6.01, 1.05, 36.73], [2.38, 3.11, 36.85], [1.29, 0.95, 34.8], [4.83, 3.44, 35.64], [3.75, 5.18, 33.69], [4.28, 1.06, 53.92], [5.94, 5.33, 51.8], [3.27, 7.5, 52.62], [1.23, 5.32, 50.65], [4.89, 7.48, 50.31], [3.57, 5.34, 48.74], [0.14, 7.49, 48.88], [6.09, 5.33, 47.07], [2.45, 7.47, 47.07], [1.23, 5.33, 45.36], [4.88, 7.47, 45.36], [3.66, 5.33, 43.64], [0.02, 7.47, 43.64], [6.09, 5.33, 41.92], [2.45, 7.47, 41.92], [1.23, 5.33, 40.2], [4.88, 7.47, 40.2], [3.62, 5.37, 38.49], [0.06, 7.5, 38.53], [6.18, 5.38, 36.89], [2.42, 7.5, 36.78], [1.03, 4.98, 34.9], [4.61, 7.65, 34.93], [7.23, 7.29, 33.39]], "relaxed_positions_A": [[4.09, 6.18, 6.79], [1.92, 7.11, 6.56], [6.18, 5.13, 7.09], [2.86, 8.45, 8.24], [6.97, 7.24, 8.22], [1.98, 5.63, 8.62], [5.66, 3.69, 8.96], [2.18, 3.04, 10.16], [7.09, 0.34, 10.07], [4.01, 5.09, 10.18], [3.41, 0.97, 10.28], [0.25, 4.56, 10.32], [5.3, 7.21, 10.61], [1.73, 8.02, 11.33], [5.45, 1.29, 11.93], [0.45, 2.98, 12.36], [3.69, 4.24, 12.58], [6.63, 5.69, 12.68], [1.46, 0.87, 13.31], [4.86, 7.35, 13.32], [5.53, 3.06, 13.74], [1.64, 5.16, 13.76], [3.76, 1.4, 14.38], [6.7, 8.53, 14.48], [2.59, 7.24, 14.81], [5.05, 5.69, 15.19], [1.33, 3.68, 15.69], [5.16, 2.94, 16.44], [2.95, 0.31, 16.72], [7.0, 5.16, 16.81], [6.52, 0.87, 16.84], [3.27, 4.6, 16.92], [1.07, 7.24, 17.21], [4.9, 7.97, 17.95], [1.18, 1.4, 18.45], [3.64, 2.94, 18.84], [6.81, 4.24, 19.16], [2.47, 5.69, 19.27], [4.59, 0.87, 19.89], [0.7, 7.35, 19.9], [1.37, 3.06, 20.32], [4.77, 5.16, 20.34], [6.88, 1.4, 20.96], [2.54, 8.53, 21.07], [5.71, 7.24, 21.39], [0.89, 5.69, 21.78], [4.46, 3.68, 22.28], [1.0, 2.94, 23.02], [6.08, 0.31, 23.3], [2.84, 5.16, 23.39], [2.35, 0.87, 23.42], [6.4, 4.6, 23.5], [4.2, 7.24, 23.79], [0.74, 7.97, 24.53], [4.31, 1.4, 25.03], [6.77, 2.94, 25.42], [2.65, 4.24, 25.74], [5.6, 5.69, 25.85], [0.43, 0.87, 26.47], [3.83, 7.35, 26.49], [4.49, 3.06, 26.9], [0.61, 5.16, 26.92], [2.72, 1.4, 27.54], [5.63, 8.59, 27.67], [1.51, 7.27, 27.93], [3.87, 5.61, 28.32], [0.31, 3.71, 28.87], [4.06, 2.94, 29.65], [1.93, 0.32, 29.89], [5.97, 5.25, 29.9], [5.44, 0.88, 30.05], [2.23, 4.59, 30.11], [0.12, 7.21, 30.4], [3.83, 7.95, 31.14], [0.25, 1.55, 31.42], [2.62, 2.97, 32.12], [6.15, 4.24, 32.11], [3.41, 0.71, 33.19], [0.33, 2.94, 33.61], [5.55, 1.72, 33.46], [4.27, 5.35, 54.0], [5.93, 1.05, 51.87], [3.27, 3.21, 52.7], [1.23, 1.04, 50.72], [4.88, 3.19, 50.38], [3.57, 1.05, 48.81], [0.13, 3.2, 48.96], [6.09, 1.04, 47.15], [2.44, 3.19, 47.15], [1.23, 1.04, 45.43], [4.87, 3.19, 45.43], [3.66, 1.04, 43.71], [0.01, 3.19, 43.71], [6.09, 1.04, 41.99], [2.44, 3.19, 41.99], [1.23, 1.04, 40.27], [4.87, 3.19, 40.27], [3.63, 0.97, 38.51], [-0.0, 3.21, 38.59], [6.02, 1.04, 36.77], [2.39, 3.11, 36.88], [1.28, 0.93, 34.8], [4.83, 3.44, 35.63], [3.74, 5.17, 33.68], [4.27, 1.06, 54.0], [5.93, 5.34, 51.87], [3.27, 7.5, 52.7], [1.23, 5.33, 50.72], [4.88, 7.48, 50.38], [3.57, 5.34, 48.81], [0.13, 7.49, 48.96], [6.09, 5.33, 47.15], [2.44, 7.48, 47.15], [1.23, 5.33, 45.43], [4.87, 7.48, 45.43], [3.66, 5.33, 43.71], [0.01, 7.48, 43.71], [6.09, 5.33, 41.99], [2.44, 7.48, 41.99], [1.23, 5.33, 40.27], [4.87, 7.48, 40.27], [3.62, 5.36, 38.52], [0.06, 7.51, 38.56], [6.17, 5.38, 36.92], [2.42, 7.49, 36.8], [1.04, 4.97, 34.9], [4.63, 7.66, 34.94], [7.23, 7.29, 33.38]], "largest_force_eV_per_A": 0.029}, "notes_on_the_results": {"warnings": ["Ag₅SbS₄'s bare levels, and so the dipole, are those of its partly filled plane, and may be far from a real surface's. So may the line-up, where the crystals hardly bond.", "LiI's bare levels, and so the dipole, are those of its partly filled plane, and may be far from a real surface's. So may the line-up, where the crystals hardly bond.", "The joined cell has rearranged, moving an atom of I in LiI by 4.1 Å, and another search could end elsewhere.", "Alone, the slab of LiI has rearranged, moving an atom of I by 3.7 Å, much as in the joined cell. Its bare levels are that slab's, and the work is measured against it."]}, "run_times": ["structure search with the learned potential PET-MAD and D3 (128 atoms): 199 s on 16 vCPUs (AMD EPYC).", "r²SCAN+rVV10 potentials and edges of a bulk crystal in our DFT code, 2 runs (2 to 20 atoms): 4 to 12 s each on 16 vCPUs (AMD EPYC).", "HSE06 band edges of a bulk crystal in our DFT code (20 atoms): 11 s on 60 vCPUs (AMD EPYC).", "HSE06 band edges of a bulk crystal in our DFT code (2 atoms): 6 s on 16 vCPUs (AMD EPYC).", "r²SCAN+rVV10 relaxation of a slab in our DFT code, 5 runs (48 to 128 atoms): 16 to 425 s each on 16 vCPUs (AMD EPYC, Intel Xeon).", "r²SCAN+rVV10 single point of a slab in our DFT code, 5 runs (48 to 128 atoms): 29 to 288 s each on 16 vCPUs (AMD EPYC, Intel Xeon)."]}